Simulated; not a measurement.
{"series": "Wet etching by HF₂⁻ with NH₄⁺, with 3 further water molecules: Si–Si bonds of a centre with F in cages cut from silicon", "what_changes": "the site", "about": "These values are gathered from the members' own records, and the series may have further members that aren't given here. A pair of members is compared in the methods that have both. The methods disagree on it if two put it in opposite orders, each by more than any stated margin, and it's otherwise too close to tell if one is within that margin. Signs are counted likewise. A percentage is null where the mean size is within the margin. Agreement between methods doesn't show that they're right.", "quantities": [{"quantity": "the free-energy barrier at 25 °C, in kJ/mol, as the largest rise from the separate reactants, their complex or an intermediate", "methods_and_checks": ["Each cluster is a free molecule, whose name gives the bond that breaks after a dash, or as atoms 1 and 2 of its SMILES, and one step's rate isn't a film's etch rate. The functionals' values are def2-TZVPD single points by PySCF 2.15.1, in SMD water unless another continuum is named, on B3LYP-D4's structures, which a learned potential proposed, and with B3LYP-D4's vibrations. Any CCSD(T) is Psi4 1.11's DLPNO, with MP2's correction to the basis limit and ωB97M-V's solvation. The separate reactants are the cluster alone, and the etchant with its waters, each at 1 mol/L but for water, which is pure. Every method's barrier is along the path whose top is the lowest found by ωB97M-V, though it may start from a minimum beside that path, and every method's highest free energy is on that same path, which needn't be the lowest by the other methods. These calculations missed their check against measurements. ωB97M-V's barriers are 13 kJ/mol (17%) off on average for molecules in water, and order 49 of 53 clearly different pairs rightly, but its differences are about as far off as the measured ones are large. Against films' etch rates it's 27 kJ/mol (30%) off for Si, Ge and their compounds, and 44 (54%) too low for metals' oxides. It orders only 24 of 35 clear pairs of films rightly, and wrongly makes nitride faster than silica in dilute HF, and Ge slower than Si in H₂O₂.", "The etchant's parts start together, and the cost of bringing them together from a dilute bath is left out."], "members": [{"member": "SiF–Si at a corner of a ten-atom cage cut from silicon and capped with H, as on a (111) face", "note": "Associative. Its zero leaves out the coming together of HF₂⁻ and NH₄⁺ from a dilute bath, whose free energy is +11 kJ/mol by ωB97M-V at 1 mol/L, from three waters round each.", "ωB97M-V": 84.8, "PBE0-D3(BJ)": 93.5, "r²SCAN-D4": 88.0, "LC-ωPBE-D3(BJ)": 108.0, "ωB97M-V in C-PCM": 93.9}, {"member": "SiF₂–Si on an edge of a ten-atom cage cut from silicon and capped with H, as on a (100) face", "note": "Associative. Its zero leaves out the coming together of HF₂⁻ and NH₄⁺ from a dilute bath, whose free energy is +11 kJ/mol by ωB97M-V at 1 mol/L, from three waters round each.", "ωB97M-V": 47.6, "PBE0-D3(BJ)": 59.3, "LC-ωPBE-D3(BJ)": 75.7, "ωB97M-V in C-PCM": 54.1}]}, {"quantity": "the path's highest free energy above the separate reactants at 25 °C, in kJ/mol", "methods_and_checks": ["Each cluster is a free molecule, whose name gives the bond that breaks after a dash, or as atoms 1 and 2 of its SMILES, and one step's rate isn't a film's etch rate. The functionals' values are def2-TZVPD single points by PySCF 2.15.1, in SMD water unless another continuum is named, on B3LYP-D4's structures, which a learned potential proposed, and with B3LYP-D4's vibrations. Any CCSD(T) is Psi4 1.11's DLPNO, with MP2's correction to the basis limit and ωB97M-V's solvation. The separate reactants are the cluster alone, and the etchant with its waters, each at 1 mol/L but for water, which is pure. Every method's barrier is along the path whose top is the lowest found by ωB97M-V, though it may start from a minimum beside that path, and every method's highest free energy is on that same path, which needn't be the lowest by the other methods. These calculations missed their check against measurements. ωB97M-V's barriers are 13 kJ/mol (17%) off on average for molecules in water, and order 49 of 53 clearly different pairs rightly, but its differences are about as far off as the measured ones are large. Against films' etch rates it's 27 kJ/mol (30%) off for Si, Ge and their compounds, and 44 (54%) too low for metals' oxides. It orders only 24 of 35 clear pairs of films rightly, and wrongly makes nitride faster than silica in dilute HF, and Ge slower than Si in H₂O₂.", "The etchant's parts start together, and the cost of bringing them together from a dilute bath is left out."], "members": [{"member": "SiF–Si at a corner of a ten-atom cage cut from silicon and capped with H, as on a (111) face", "ωB97M-V": 84.8, "PBE0-D3(BJ)": 93.5, "r²SCAN-D4": 88.0, "LC-ωPBE-D3(BJ)": 108.0, "ωB97M-V in C-PCM": 93.9}, {"member": "SiF₂–Si on an edge of a ten-atom cage cut from silicon and capped with H, as on a (100) face", "ωB97M-V": 47.6, "PBE0-D3(BJ)": 59.3, "LC-ωPBE-D3(BJ)": 75.7, "ωB97M-V in C-PCM": 54.1}]}]}